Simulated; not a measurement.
{"reaction": "RuF5 + Al(C2H5)3 → Ru(C2H5)F4 + Al(C2H5)2F", "what": "Exchange of ligands in the gas: F on Ru changes places with C2H5 on the Al of Al(C2H5)3.", "about": "One reaction of two uncharged molecules in the gas. The first is a precursor for atomic layer or chemical vapour deposition, a fragment of one or the product of its earlier exchanges, and the other a co-reactant, etchant, by-product or radical that it may meet. Such reactions run where doses overlap, and are only analogues of those on a surface. The reaction was listed by rule, so the same pair may react faster in another way, and its molecules may never have been made. Each is taken as a monomer, though some, such as BH3 and many of Al's, dimerise. Formulas show which atoms are joined, and no multiple bonds.", "method": {"program": "PySCF 2.15.1, in Gaussian basis sets with density fitting. Elements beyond Kr have scalar-relativistic core potentials, and lighter ones no relativity.", "search": "The learned potential OrbMol-v2 searched each molecule's shapes, conformers and spins. It sought the path from random guesses with the bonds half made, and by drawing the free molecules together, and followed each saddle down on both sides. Isomers of one complex are taken to interconvert freely.", "structures": "The lowest few forms of each molecule and the lowest path's saddles were relaxed in ωB97X-D3(BJ), in def2-TZVP with def2-SVP on C and H. So were that path's intermediates, and the reactants' complex and the deepest one where the potential binds them by over 34 kJ/mol, in one whole spin. That functional also gave the harmonic vibrations (by finite differences), the dipoles, the Mayer bond orders and the Hirshfeld charges, whose free atoms are spherical, spin-restricted Hartree–Fock ones. A structure that is marked as repeated is ωB97X-V's instead, as are its vibrations.", "energies": "Single points on those structures in def2-TZVPD, with no counterpoise correction. ωB97M-V is the main method, and each molecule has the spin that is lowest in it. Open shells are unrestricted, and so is a singlet saddle, pair's complex or molecule with a partly filled d shell, where ωB97X-D3(BJ) finds that lower. Those states were tested for stability only in that functional, from which the others start. The d⁰ molecules of Cr, Ru and Os were tested too, unless a doubt says otherwise, but are taken as open shells only where all four functionals prefer that by 8 kJ/mol or more, since exact exchange favours it. Other singlet molecules are restricted and untested. r²SCAN has no exact exchange, and usually puts barriers too low. Spin–orbit coupling is left out, but for the levels of free O, OH and halogen atoms, which are from separate first-order PBE0 runs in our DFT code.", "CCSD(T)": "On restricted Hartree–Fock orbitals with a frozen core, in def2-TZVPP, plus MP2's change on going to def2-QZVPP. It isn't extrapolated to a complete basis. Transition metals' outer s and p shells, and the d shells of Ga to Br and In to I, are correlated in these valence bases with no counterpoise correction, which overbinds their saddles and complexes (by up to 26 kJ/mol, or 39%, in a few tests in MP2).", "thermal_terms": "Ideal gases at 1 bar, of rigid rotors with unscaled harmonic vibrations, each in one conformer. The entropy of modes under about 100 cm⁻¹ is damped by Grimme's formula. All the methods share these terms."}, "known_errors": ["Against measurements on small molecules, ωB97M-V missed three of our five marks. Its reaction enthalpies are off by 7 kJ/mol on average (8%) in 27 cases with no transition metal, which passed, and by 20 (24%) in 14 with one, which missed. Its 16 rates of abstraction are off threefold on average, which passed. Its 12 other rates are off twentyfold, and their changes between like cases by 106%, which missed. The worst are its only two of transition metals: Ti(NMe2)4 with NH3 is ten million times too slow, for no known reason, and Fe(CO)4 with H2, which changes spin, 20,000 times too fast. Its 20 activation energies are off by 7 kJ/mol (42%), which missed. In that order CCSD(T), which lacks that Ti case, is off by 6%, 16%, elevenfold, eightfold and 21%. Four more cases have no calculated rate. Nearly all the rates are of silanes and germanes, and none is of Mo, W, Ru, Rh or Ir, nor of an exchange between centres, a silylation, an addition to an oxo or a transfer of O.", "In 47 random cases with a rate, most of them small, a separate search from other random starts gave one over ten times higher in 1 (2%), by 300,000 times, and over ten times lower in 2.", "DFT refines only the potential's lowest saddle for a stage, unless that fails. "], "molecules": {"RuF5": {"spin": "quartet", "reacting_bonds": ["Ru–F 1.83 Å, order 0.89"], "charges_e": ["Ru +1.02"], "dipole_D": 0.68, "symmetry_number": 4}, "Al(C2H5)3": {"spin": "singlet", "reacting_bonds": ["Al–C 1.96 Å, order 1.03"], "charges_e": ["Al +0.57"], "dipole_D": 0.0, "symmetry_number": 3}, "Ru(C2H5)F4": {"spin": "quartet", "reacting_bonds": ["Ru–C 2.05 Å, order 0.97"], "charges_e": ["Ru +0.87"], "dipole_D": 3.4, "symmetry_number": 1}, "Al(C2H5)2F": {"spin": "singlet", "reacting_bonds": ["Al–F 1.67 Å, order 1.06"], "charges_e": ["Al +0.63"], "dipole_D": 1.93, "symmetry_number": 1}}, "reaction_enthalpy_at_298_K_kJ_mol": {"ωB97M-V": -334.3, "PW6B95-D3(BJ)": -331.9, "PBE0-D3(BJ)": -321.5, "r²SCAN-D4": -307.3, "CCSD(T)": -354.0, "range": "46.7 kJ/mol, 14% of their mean size", "signs": "agree"}, "of_which_zero_point_kJ_mol": 3.5, "reaction_entropy_at_298_K_J_mol_K": 23.8, "ωB97M-V_reaction_free_energy_at_1_bar_kJ_mol": {"100 °C": -343.3, "200 °C": -345.8, "300 °C": -348.4, "400 °C": -351.1}, "paths": [{"whole_spin": "quartet", "tries": 112, "path": "The lowest found, which DFT didn't confirm whole, so it has no rate. A lower one may exist.", "stages": [{"saddle_between": "the reactants' complex and an intermediate that of the reacting bonds has only the old Ru–F and the new Al–F, by descents in DFT", "imaginary_mode_cm-1": "104i", "enthalpy_over_the_free_reactants_at_298_K_kJ_mol": {"ωB97M-V": -239.7, "PW6B95-D3(BJ)": -232.5, "PBE0-D3(BJ)": -221.7, "r²SCAN-D4": -212.0, "range": "27.7 kJ/mol, 12% of their mean size", "signs": "agree"}, "of_which_zero_point_kJ_mol": -1.1, "entropy_at_298_K_J_mol_K": -162.9, "parting": ["Ru–F 2.18 Å, order 0.31", "Al–C 2.40 Å, order 0.44"], "forming": ["Ru–C 4.41 Å, order 0.00", "Al–F 1.78 Å, order 0.61"], "charge_on_the_first_reactants_atoms_e": -0.3, "spin_on_them": 3.97, "structure_Å": "Ru 0.00 0.00 0.00; F -1.06 1.09 -1.04; F -1.29 0.11 1.38; F 0.80 -1.39 0.92; F 1.26 -0.11 -1.32; F 0.81 1.56 1.29; Al -0.22 1.94 2.70; C 1.15 2.22 4.08; H 0.71 2.33 5.09; H 1.82 1.35 4.12; C 1.93 3.48 3.70; H 2.73 3.71 4.43; H 1.28 4.37 3.65; H 2.41 3.38 2.71; C -1.66 3.15 2.19; H -1.98 3.72 3.09; H -2.55 2.58 1.87; C -1.24 4.12 1.07; H -0.98 3.58 0.15; H -2.04 4.84 0.82; H -0.36 4.72 1.36; C -1.34 0.42 4.18; H -1.44 1.12 5.02; H -2.20 0.36 3.51; C -0.47 -0.78 4.36; H -1.03 -1.55 4.92; H -0.20 -1.24 3.39; H 0.44 -0.55 4.93"}], "lowest_complexes_found": [{"what": "the reactants' complex", "enthalpy_over_the_free_reactants_at_298_K_kJ_mol": {"ωB97M-V": -283.2, "PW6B95-D3(BJ)": -277.2, "PBE0-D3(BJ)": -247.0, "r²SCAN-D4": -227.6, "range": "55.6 kJ/mol, 21% of their mean size", "signs": "agree"}, "entropy_at_298_K_J_mol_K": -182.5, "parting": ["Ru–F 2.07 Å, order 0.34", "Al–C 1.97 Å, order 1.00"], "forming": ["Ru–C 3.31 Å, order 0.00", "Al–F 1.82 Å, order 0.60"], "other_bonds_between_the_two": ["Ru–C 2.64 Å, order 0.24", "Ru–H 1.97 Å, order 0.20", "F–Al 1.91 Å, order 0.46"], "charge_on_the_first_reactants_atoms_e": -0.32, "spin_on_them": 2.0}]}], "doubts": ["Some of these results are doubtful; see the notes after them."], "notes_on_the_results": {"doubts": ["The quartet saddle mixes spins (⟨S²⟩ is 4.76 in ωB97M-V, for 3.75), so one determinant describes it poorly, and nothing was projected out.", "In DFT the quartet path stops at an intermediate, and the rest of the way wasn't followed, so a higher saddle may have been missed.", "At 100 °C and 1 bar a complex's free energy in ωB97M-V is 138 kJ/mol under both the free reactants' and the products'. So once collisions have cooled it the pair can be held there."]}, "run_times": ["search over shapes, conformers and spins, with the learned potential OrbMol-v2, 4 runs (6 to 22 atoms): 32 to 98 s each on 4 vCPUs (AMD EPYC, Intel Xeon).", "ωB97X-D3(BJ) relaxations and vibrations, and single points in four functionals, in PySCF (6 atoms): 4,537 s on 16 vCPUs (AMD EPYC).", "ωB97X-D3(BJ) relaxations and vibrations, and single points in four functionals, in PySCF, 3 runs (12 to 22 atoms): 487 to 3,263 s each on 8 vCPUs (AMD EPYC, Intel Xeon).", "search for a reaction's path, with the learned potential OrbMol-v2 (28 atoms): 1,314 s on 16 vCPUs (AMD EPYC).", "ωB97X-D3(BJ) single points along a path, and a saddle search from its top, in PySCF (28 atoms): 23,227 s on 16 vCPUs (AMD EPYC).", "ωB97X-D3(BJ) relaxation of a complex, its vibrations, and single points in four functionals, in PySCF, 2 runs (28 atoms): 8,586 to 9,274 s each on 16 vCPUs (AMD EPYC).", "ωB97X-V relaxation of a complex, its vibrations, and single points in four functionals, in PySCF (28 atoms): 8,528 s on 32 vCPUs (AMD EPYC).", "CCSD(T) in a triple-zeta basis, and MP2 in that and a quadruple-zeta one, in PySCF, 2 runs (6 to 16 atoms): 998 to 1,750 s each on 16 vCPUs (AMD EPYC).", "CCSD(T) in a triple-zeta basis, and MP2 in that and a quadruple-zeta one, in PySCF, 2 runs (12 to 22 atoms): 1,993 to 7,401 s each on 32 vCPUs (AMD EPYC)."]}